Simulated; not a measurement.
{"property": "how strain changes a point defect's energies", "host": "wurtzite GaN", "formula": "GaN", "defect": "an interstitial Ag", "symbol": "Ag_i", "method": "Plane-wave PAW DFT, in a supercell of 300 sites with one k-point at Γ, Gaussian smearing of 0.01 eV and no symmetry, at 0 K and without vibrations, dispersion or spin–orbit coupling. Each charge starts from its own lowest site, structure and spin, which a search of many sites, rebonded shapes and random moves had found in r²SCAN and HSE06, without strain. HSE06 relaxed the atoms to 0.005 eV/Å without strain, and to 0.01 at each strain of the series. DD-r²SCAN and r²SCAN each moved the atoms again, without strain. Each method has its own lattice and elastic constants, and its cutoff's middle is 510 eV in HSE06, 570 eV in DD-r²SCAN and 570 eV in r²SCAN. DD-r²SCAN is a dielectric-dependent global hybrid on r²SCAN, whose 18.4% of exact exchange is the inverse of r²SCAN's optical permittivity. G₀W₀ gives only the slope of the host's gap, on r²SCAN's orbitals and lattice and among 6×6×2 k-points, and warned that its gap or screening isn't converged. Each relaxed cell was searched for lower electronic states, with an open shell's net spin held. A strained one starts from the unstrained structure and magnetic order, so another form may come lower under strain. Dipoles come from the stress less the perfect supercell's, averaged over the defect's own symmetry. Charged formation energies have Kumagai and Oba's correction, with r²SCAN's static permittivity and its slope in the strain. Their dipoles take the band edge's own slope, in place of the program's estimated offset.", "known_error": "Against measurements, and as a share of their mean size, HSE06 missed the volumes of 12 dopants in Si, Ge, GaAs and diamond by 20% on average, the pressure shifts of 16 levels in Si, Ge, GaAs and InP by 19%, and the traceless dipoles of 6 defects in Si and diamond by 26%, with every clear sign right. Most of those levels' shifts are largely the band's own. No other host was checked, and so no oxide or nitride.", "definitions": "Strain and stress are positive in tension. The conventional cell's a lies along x and its b in the plane of x and y, and tensors are listed as xx, yy, zz, yz, xz and xy. The elastic dipole is minus the formation energy's slope in the strain, with the atoms' chemical potentials fixed. The relaxation volume is that energy's slope in the pressure, where 1 Å³ is 6.24 meV/GPa. It's the crystal's change of volume at a fixed number of sites. An atom's listed neighbours are only its nearest, and may leave out bonds that are over about a tenth longer. A charged defect's values depend on where its electrons go, and have the Fermi level tied to the valence band's top unless they name the conduction band. Where a strain splits either edge, dipoles and slopes take its mean, while the series takes the highest valence state and the lowest conduction one. Under biaxial strain the crystal is a film on the named plane with a free face, and under uniaxial stress a bar along the named direction with free sides, both by linear elasticity. Slopes are for the printed orientation under each equivalent plane or direction. The series takes at each sign the one that lowers the energy most, as if the defect could turn. Each charge is oriented and turned by itself, so the difference of two charges' printed slopes needn't be a level's. The values hold only for the printed form and its copies under the host's symmetry. Any form on an unlike site or along an unlike bond (basal instead of along c, or the reverse) wasn't strained, though it can lie close in energy and have slopes of the other sign.", "notes": [], "host_crystal": {"space_group": "P6_3mc", "a_b_c_Å": {"HSE06": [3.185, 3.185, 5.178], "DD-r²SCAN": [3.171, 3.171, 5.157], "r²SCAN": [3.184, 3.184, 5.184]}, "volume_per_atom_Å3": {"HSE06": 11.37, "DD-r²SCAN": 11.23, "r²SCAN": 11.38}, "bulk_modulus_GPa": {"HSE06": 199, "DD-r²SCAN": 209, "r²SCAN": 196}, "elastic_constants_in_HSE06_GPa": {"C11": 368, "C12": 134, "C13": 96, "C33": 402, "C44": 101, "C66": 117}, "band_gap_eV": {"HSE06": 3.22, "DD-r²SCAN": 3.81, "r²SCAN": 2.37}, "gap_under_pressure_meV_per_GPa": {"HSE06": 38.6, "DD-r²SCAN": 37.6, "r²SCAN": 35.7, "G₀W₀": 46.2}, "dipole_to_add_per_unit_charge_for_the_conduction_band_in_HSE06_eV": [5.9, 5.9, 11.2, 0.0, 0.0, 0.0]}, "states": [{"charge": 2, "net_spin_μB": 1, "structure_in_HSE06": {"point_group_within_0.04_Å": "m", "in_words": "One Ag lies between the sites, with 1 N at 2.07 Å, 1 Ga at 2.35 Å, 4 N at 2.36 to 2.44 Å and 4 Ga at 2.52 to 2.57 Å. One Ga lies between the sites, with 4 N at 1.85 to 2.11 Å, 1 Ag at 2.35 Å and 3 Ga at 2.58 to 2.67 Å. A site of Ga, which in the perfect crystal has 4 neighbours at a mean 1.95 Å, is empty, with 3 N at 2.04 to 2.10 Å and 1 N at 2.54 Å from its middle. The host's other largest moves are N by 0.59 Å. The largest moments, in μB, are 0.54 on N and 0.13 on Ag.", "nearest_atoms_Å": ["Ga 0.43 -0.25 -0.97", "Ag -0.75 0.43 0.95", "N 2.02 -1.17 -0.72", "N 0.33 1.72 -0.72", "N -1.32 -1.14 -0.72", "N 0.37 -0.21 2.56", "N 0.34 -0.20 -3.08", "N -2.87 -0.20 1.99", "N -1.26 2.58 1.99", "Ga -2.99 -0.21 -0.04", "Ga -1.31 2.69 -0.04", "Ga -1.35 -1.23 2.81", "Ga 0.39 1.79 2.81", "Ga 2.08 -1.20 -2.71", "Ga 0.32 1.79 -2.70", "Ga -1.39 -1.17 -2.70"]}, "Bader_charges_and_volumes_in_HSE06": "Ag +0.44 e and 13.9 Å³; Ga +1.62 e and 8.8 Å³; the perfect host's Ga +1.69 e and 9.1 Å³; the perfect host's N -1.69 e and 13.7 Å³", "elastic_dipole_eV": {"HSE06": [25.7, 25.1, 25.0, 0.1, -0.1, -0.5], "DD-r²SCAN": [26.7, 26.1, 25.9, 0.0, 0.1, -0.5], "r²SCAN": [26.1, 25.7, 25.0, 0.3, -0.5, -0.4]}, "relaxation_volume_Å3": {"HSE06": 20.3, "DD-r²SCAN": 20.1, "r²SCAN": 20.9}, "relaxation_volume_with_the_Fermi_level_at_the_conduction_band_Å3": {"HSE06": 32.7, "DD-r²SCAN": 32.2, "r²SCAN": 32.3}, "slopes_of_the_formation_energy": {"meV_per_%_of_biaxial_strain": {"(0 0 1)": {"HSE06": -389, "DD-r²SCAN": -402, "r²SCAN": -401}}, "meV_per_%_of_strain_under_uniaxial_stress": {"[1 0 0], [0 1 0]": {"HSE06": -136, "DD-r²SCAN": -139, "r²SCAN": -138}, "[1 1 0]": {"HSE06": -124, "DD-r²SCAN": -127, "r²SCAN": -129}}}}, {"charge": 1, "net_spin_μB": 0, "structure_in_HSE06": {"point_group_within_0.1_Å": "m", "in_words": "One Ag lies between the sites, with 1 N at 2.06 Å, 1 Ga at 2.30 Å, 2 N at 2.37 Å and 4 Ga at 2.54 to 2.57 Å. One Ga lies between the sites, with 4 N at 1.86 to 2.10 Å, 1 Ag at 2.30 Å and 3 Ga at 2.58 to 2.67 Å. A site of Ga, which in the perfect crystal has 4 neighbours at a mean 1.95 Å, is empty, with 3 N at 2.06 to 2.12 Å and 1 N at 2.64 Å from its middle. The host's other largest moves are N by 0.69 Å.", "nearest_atoms_Å": ["Ga 0.40 -0.23 -0.99", "Ag -0.67 0.39 0.95", "N 1.99 -1.15 -0.74", "N -1.37 -1.12 -0.74", "N 0.29 1.75 -0.74", "N 0.31 -0.18 2.67", "N 0.30 -0.17 -3.09", "Ga -1.36 -1.18 2.83", "Ga 0.34 1.77 2.83", "Ga -2.99 -0.17 0.00", "Ga -1.35 2.68 0.00", "Ga 2.05 -1.18 -2.72", "Ga -1.44 -1.15 -2.70", "Ga 0.28 1.82 -2.70"]}, "Bader_charges_and_volumes_in_HSE06": "Ag +0.33 e and 14.6 Å³; Ga +1.62 e and 8.7 Å³", "elastic_dipole_eV": {"HSE06": [23.1, 22.3, 26.9, 0.2, -0.3, -0.7], "DD-r²SCAN": [23.9, 23.1, 27.8, 0.1, -0.2, -0.7], "r²SCAN": [23.5, 22.7, 27.1, 0.2, -0.4, -0.7]}, "relaxation_volume_Å3": {"HSE06": 19.4, "DD-r²SCAN": 19.1, "r²SCAN": 19.9}, "relaxation_volume_with_the_Fermi_level_at_the_conduction_band_Å3": {"HSE06": 25.6, "DD-r²SCAN": 25.1, "r²SCAN": 25.6}, "slopes_of_the_formation_energy": {"meV_per_%_of_biaxial_strain": {"(0 0 1)": {"HSE06": -324, "DD-r²SCAN": -335, "r²SCAN": -335}}, "meV_per_%_of_strain_under_uniaxial_stress": {"[1 0 0], [0 1 0]": {"HSE06": -116, "DD-r²SCAN": -118, "r²SCAN": -118}, "[1 1 0]": {"HSE06": -99, "DD-r²SCAN": -102, "r²SCAN": -102}}}}], "levels": [{"transition": "(+2/+1)", "notes": ["In r²SCAN it lies outside the gap."], "above_the_valence_band_eV": {"HSE06": 0.24, "DD-r²SCAN": 0.5, "r²SCAN": -0.14}, "growth_of_its_distance_from_the_valence_band_meV_per_GPa": {"HSE06": -6, "DD-r²SCAN": -6, "r²SCAN": -6}, "growth_of_its_distance_from_the_conduction_band_meV_per_GPa": {"HSE06": 45, "DD-r²SCAN": 44, "r²SCAN": 42}}], "agreement_of_the_methods": "Each of the defect's volumes and slopes has 3 methods. Of the 12 that aren't close to zero, they agree on every sign, and their range is a median 3% of the largest size. They agree on the order of the charges' volumes.", "series_in_HSE06": {"hydrostatic_pressure": {"volume_change_%": [-1.5, 0.0, 1.5], "pressure_GPa": [3.09, 0.0, -2.88], "band_gap_eV": [3.341, 3.225, 3.11], "charge_+2": {"change_in_formation_energy_meV": [384, 0, -371], "the_same_at_the_conduction_band_meV": [616, 0, -601], "mean_distance_from_Ag_to_its_1_nearest_N_Å": [2.061, 2.07, 2.08]}, "charge_+1": {"change_in_formation_energy_meV": [368, 0, -354], "the_same_at_the_conduction_band_meV": [484, 0, -469], "mean_distance_from_Ag_to_its_1_nearest_N_Å": [2.054, 2.062, 2.068]}, "(+2/+1)_above_the_valence_band_eV": [0.227, 0.243, 0.26]}, "biaxial_strain_on_(0 0 1)": {"strain_%": [-2.0, -1.0, 0.0, 1.0, 2.0], "stress_GPa": [-9.77, -4.71, 0.0, 4.37, 8.4], "volume_change_per_unit_strain": 1.52, "band_gap_eV": [3.321, 3.282, 3.225, 3.094, 2.944], "rise_of_the_valence_top_beyond_its_mean_slope_meV": [15, 4, 0, 62, 137], "charge_+2": {"change_in_formation_energy_meV": [794, 393, 0, -266, -509], "the_same_at_the_conduction_band_meV": [986, 507, 0, -528, -1071], "mean_distance_from_Ag_to_its_1_nearest_N_Å": [2.048, 2.059, 2.07, 2.081, 2.093]}, "charge_+1": {"change_in_formation_energy_meV": [650, 325, 0, -265, -521], "the_same_at_the_conduction_band_meV": [746, 382, 0, -396, -802], "mean_distance_from_Ag_to_its_1_nearest_N_Å": [2.032, 2.047, 2.062, 2.076, 2.092]}, "(+2/+1)_above_the_valence_band_eV": [0.1, 0.175, 0.243, 0.244, 0.231]}, "uniaxial_stress_along_[1 0 0]_unless_another_is_named": {"strain_%": [-1.0, 0.0, 1.0], "stress_GPa": [-3.15, 0.0, 3.02], "volume_change_per_unit_strain": 0.52, "band_gap_eV": [3.206, 3.225, 3.166], "rise_of_the_valence_top_beyond_its_mean_slope_meV": [39, 0, 36], "charge_+2": {"direction": ["[1 1 0]", null, "[1 0 0]"], "change_in_formation_energy_meV": [200, 0, -67], "the_same_at_the_conduction_band_meV": [162, 0, -185], "mean_distance_from_Ag_to_its_1_nearest_N_Å": [2.07, 2.07, 2.076]}, "charge_+1": {"direction": ["[1 1 0]", null, "[1 0 0]"], "change_in_formation_energy_meV": [136, 0, -82], "the_same_at_the_conduction_band_meV": [117, 0, -141], "mean_distance_from_Ag_to_its_1_nearest_N_Å": [2.059, 2.062, 2.068]}, "(+2/+1)_above_the_valence_band_eV": [0.179, 0.243, 0.228]}}, "run_times": ["HSE06 relaxation and search for lower states of the perfect supercell, in the DFT code (300 atoms): 44 s on one H100.", "HSE06 relaxation and search for lower states, in the DFT code, 2 runs (301 atoms): 46 to 54 s each on one H200.", "HSE06 relaxations and searches for lower states under strain of the perfect supercell, in the DFT code, 4 runs (300 atoms): 83 to 145 s each on one H200.", "HSE06 relaxations and searches for lower states under strain, in the DFT code, 2 runs (301 atoms): 314 to 317 s each on one H200.", "DD-r²SCAN relaxation and search for lower states of the perfect supercell, in the DFT code (300 atoms): 58 s on one H200.", "DD-r²SCAN relaxation and search for lower states, in the DFT code, 2 runs (301 atoms): 64 to 73 s each on one H200.", "r²SCAN relaxation and search for lower states of the perfect supercell, in the DFT code (300 atoms): 103 s on 32 vCPUs (AMD EPYC).", "r²SCAN relaxation and search for lower states, in the DFT code, 2 runs (301 atoms): 125 to 226 s each on 32 vCPUs (AMD EPYC, Intel Xeon)."]}